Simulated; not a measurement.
{"material": "amorphous Si₉₄La₆ oxide", "family": "silicate, aluminate and oxynitride glasses", "design": {"Al": 0, "Mg": 0, "Sr": 0, "La": 6, "Y": 0, "Sc": 0, "Ta": 0, "Ti": 0, "nitrogen": 0}, "nominal_atomic_percent": {"Si": 31.65, "La": 2.02, "O": 66.33}, "method": "One small cell of this glass, which a learned potential quenched from the melt. r²SCAN in the DFT code relaxed the atoms without spin, in a cell whose volume the potential had set, and HSE06 was run on the result. A gap lies between a cell's highest filled and lowest empty levels at Γ, so tail and defect states count. The formation energy is from the elements' crystals and O₂ and N₂ molecules, with no correction. The quench is many orders of magnitude faster than any real melt's, and the glass has no hydrogen or pores, so a deposited film may be denser or lighter. This composition may crystallise or unmix when it is really melted.", "check_against_measurements": "None of these values has been checked against measurements.", "atoms_in_the_cell": {"La": 2, "O": 53, "Si": 25}, "shows_crystalline_order": false, "formation_energy_ev_per_atom": -2.953, "r2scan_gap_ev": 4.653, "hse06_gap_ev": 5.754, "relaxation": {"converged": true, "steps": 9, "energy_change_ev": -0.133, "largest_force_left_ev_per_angstrom": 0.024}, "structure_from_the_learned_potential": {"cubic_cell_side_angstrom": 10.682, "positions_angstrom": {"La": [[8.774, 4.445, 1.607], [5.475, 9.983, 1.879]], "O": [[10.648, 5.327, 2.465], [0.527, 10.525, 5.573], [5.497, 7.824, 2.094], [6.759, 6.352, 4.039], [3.017, 4.595, 4.45], [6.928, 3.127, 2.139], [0.947, 0.14, 8.078], [7.842, 5.883, 6.327], [5.171, 5.166, 2.303], [6.958, 0.418, 7.876], [7.802, 4.819, 8.7], [2.483, 9.685, 9.835], [9.269, 3.736, 6.757], [5.507, 2.43, 8.185], [7.772, 8.903, 3.175], [6.667, 0.419, 3.9], [1.779, 1.472, 10.3], [10.605, 8.489, 7.2], [4.572, 3.125, 0.706], [9.295, 0.138, 3.82], [6.346, 6.867, 9.58], [1.031, 0.774, 3.171], [1.493, 6.816, 4.01], [4.17, 7.589, 8.198], [5.21, 2.958, 4.477], [10.247, 8.012, 2.48], [6.58, 4.631, 0.165], [2.837, 6.445, 6.234], [3.653, 3.425, 6.688], [4.23, 0.774, 0.035], [1.666, 7.028, 8.469], [2.61, 2.273, 1.742], [8.517, 4.32, 4.276], [10.562, 10.279, 10.379], [8.181, 6.593, 1.735], [10.149, 7.734, 9.751], [9.506, 6.671, 4.49], [8.002, 9.709, 5.865], [2.407, 8.99, 6.779], [4.256, 0.094, 8.139], [3.659, 0.095, 2.856], [5.164, 9.176, 9.972], [6.471, 8.574, 7.633], [10.206, 2.265, 4.835], [7.592, 2.202, 5.452], [5.301, 0.91, 5.972], [3.244, 3.085, 9.376], [2.802, 2.04, 4.47], [8.477, 9.044, 0.678], [10.023, 5.956, 7.857], [8.669, 9.529, 8.67], [4.175, 6.875, 4.052], [5.067, 4.874, 8.558]], "Si": [[7.962, 10.083, 4.279], [10.668, 0.76, 4.37], [3.667, 3.253, 5.055], [5.556, 8.03, 8.831], [6.174, 1.704, 4.862], [2.792, 7.525, 7.403], [5.494, 0.967, 7.559], [4.265, 3.489, 8.212], [0.963, 9.726, 6.882], [8.926, 3.097, 5.322], [5.438, 6.565, 3.073], [1.248, 0.112, 9.682], [8.114, 5.879, 4.734], [8.739, 5.105, 7.436], [8.669, 8.088, 2.017], [5.73, 3.92, 1.419], [2.578, 1.278, 3.021], [3.975, 10.274, 9.64], [6.398, 5.267, 9.382], [0.088, 7.291, 8.314], [0.021, 6.668, 3.332], [7.611, 9.692, 7.466], [2.858, 6.19, 4.645], [9.435, 9.169, 10.046], [3.245, 2.213, 0.184]]}}, "structure_relaxed_by_dft": {"cubic_cell_side_angstrom": 10.682, "positions_angstrom": {"La": [[8.854, 4.469, 1.477], [5.413, 9.977, 1.916]], "O": [[10.621, 5.316, 2.496], [0.507, 10.527, 5.561], [5.529, 7.815, 2.051], [6.716, 6.351, 4.041], [3.05, 4.598, 4.444], [7.043, 3.211, 2.149], [0.923, 0.153, 8.06], [7.813, 5.901, 6.333], [5.157, 5.145, 2.283], [6.981, 0.43, 7.907], [7.814, 4.853, 8.728], [2.468, 9.662, 9.771], [9.21, 3.721, 6.784], [5.526, 2.433, 8.206], [7.792, 8.903, 3.182], [6.644, 0.397, 3.899], [1.806, 1.452, 10.276], [10.602, 8.49, 7.188], [4.678, 2.948, 0.836], [9.278, 0.166, 3.822], [6.337, 6.872, 9.573], [1.012, 0.799, 3.166], [1.456, 6.791, 4.059], [4.157, 7.606, 8.183], [5.193, 2.928, 4.49], [10.27, 8.01, 2.483], [6.544, 4.609, 0.149], [2.912, 6.455, 6.205], [3.655, 3.412, 6.723], [4.198, 0.708, 0.075], [1.667, 7.001, 8.411], [2.567, 2.295, 1.741], [8.509, 4.339, 4.305], [10.577, 10.277, 10.37], [8.19, 6.598, 1.729], [10.181, 7.724, 9.729], [9.456, 6.708, 4.482], [8.004, 9.717, 5.873], [2.389, 8.994, 6.76], [4.273, 0.11, 8.158], [3.652, 0.157, 2.896], [5.145, 9.163, 9.978], [6.462, 8.585, 7.631], [10.208, 2.292, 4.846], [7.593, 2.176, 5.431], [5.31, 0.903, 5.988], [3.316, 3.113, 9.463], [2.753, 2.065, 4.5], [8.521, 9.028, 0.675], [10.022, 5.951, 7.824], [8.676, 9.504, 8.671], [4.128, 6.905, 3.95], [5.077, 4.879, 8.526]], "Si": [[7.96, 10.092, 4.28], [10.657, 0.791, 4.374], [3.662, 3.256, 5.085], [5.538, 8.034, 8.831], [6.166, 1.686, 4.865], [2.789, 7.534, 7.368], [5.51, 0.971, 7.576], [4.285, 3.482, 8.241], [0.946, 9.735, 6.874], [8.906, 3.113, 5.318], [5.426, 6.554, 3.028], [1.254, 0.112, 9.655], [8.082, 5.889, 4.729], [8.715, 5.12, 7.425], [8.697, 8.082, 2.021], [5.772, 3.898, 1.444], [2.556, 1.326, 3.035], [3.96, 10.253, 9.637], [6.387, 5.271, 9.386], [0.092, 7.287, 8.281], [10.681, 6.659, 3.352], [7.614, 9.699, 7.475], [2.858, 6.191, 4.618], [9.469, 9.151, 10.041], [3.281, 2.181, 0.226]]}}, "run_times": ["a learned potential's quench at 7 K/ps in LAMMPS, 4 melts to a run, 4 runs (401 atoms): 3,170 to 3,209 s each on 4 vCPUs (Intel Xeon).", "a learned potential's quench of 6 small cells in LAMMPS (80 atoms): 257 s on 4 vCPUs (Intel Xeon).", "r²SCAN relaxation, 6 runs (80 atoms): 21 to 40 s each on 16 vCPUs (AMD EPYC, Intel Xeon).", "r²SCAN single point, 6 runs (80 atoms): 5 to 11 s each on 16 vCPUs (AMD EPYC, Intel Xeon).", "HSE06 single point, 6 runs (80 atoms): 14 to 25 s each on 16 vCPUs (AMD EPYC)."]}